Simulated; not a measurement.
{"material": "Fm-3m TbAs(100) on P4₂/mnm ZnF₂(100)", "family": "metals on semiconductors and insulators", "design": {"substrate": "ZnF2", "film": "TbAs", "fit": 1}, "method": "One abrupt interface between two stoichiometric slabs in vacuum, at 0 K, with the film strained to the substrate. Indices are on the axes of each space group's standard setting. Each crystal was relaxed beforehand in r²SCAN+rVV10 in VASP. The learned potential PET-MAD ranked its faces and endings, and with D3 chose the arrangement, and but for magnetic metals and some other magnets set the film's thinning and inner displacements and each slab's far face, which DFT holds as they are. r²SCAN+rVV10 in our DFT code (PAW, 480 eV, dipole correction) relaxed up to 6 Å on each side of the interface, and the same atoms of each slab alone, for up to three pairs of endings. The values are those of the pair with the highest work of separation less the cost of its two cuts, which is the potential's less what the bare slabs gain in DFT. Band edges are those of the unstrained bulk crystals in HSE06, plus any spin–orbit shift from r²SCAN in VASP, lined up by the atoms' potentials in each slab's middle, and followed to the interface along any field there.", "check_against_measurements": {"summary": "The barriers were compared with published measurements on 249 pairs, whatever face was measured and with a pair's two barriers related by its measured gap, and were 0.45 eV off for electrons and 0.53 for holes (root mean square), with the largest misses on wide gaps. Their differences between two substrates under one metal beat predicting none, though for electrons only narrowly without the gaps of over 5 eV, but those between two metals on one substrate didn't: they were 0.44 eV off against 0.38, though 70% of those measured at 0.2 eV or more had the right sign. The works were compared with those of 62 pairs, mostly from liquid drops on ceramics or glass and then raised by 28% (the median by which the solid metals' calculated surface energies exceed their liquids' measured surface tensions), and were 0.76 J/m² too high on average, most of all on nitrides, SiC and diamond, and their differences were worse than predicting none (1.04 against 0.54 J/m²). The dipole is unchecked. Where two metals' barriers were calculated to differ by 0.65 eV or more, the measured difference was typically a third of that, so a ranking of metals is the calculation's, and may not hold in real contacts. The 25 electron barriers that were calculated at 0.6 eV or less, with 1.5 eV or more for holes, were 0.5 eV too low on average. About a fifth of the library was added after this comparison: most of its magnets, ordered alloys and semimetals, every crystal of over 24 atoms, and those with Pr, Nd or a noble gas. Eleven electron barriers with those metals, seven of them Cr's, were then 0.77 eV off, or 0.43 without Cr on BN, which was 2.2 eV too low. Three more were stopped unfinished.", "properties": {"electron barrier": {"bar": "missed, with an error in a change of substrate of 0.63 eV, against a bar of 0.40 and 1.31 for predicting no change", "least_change_taken_as_resolved": "0.65 eV"}, "hole barrier": {"bar": "missed, with an error in a change of substrate of 0.80 eV, against a bar of 0.40 and 1.71 for predicting no change", "least_change_taken_as_resolved": "0.8 eV"}}, "failed": {"a barrier's change between two metals on one substrate": "an error of 0.44 eV, against a bar of 0.40 and 0.38 for predicting no change", "work of separation": "an error in a change of 1.04 J/m², against a bar of 0.45 and 0.54 for predicting no change"}}, "known_limit": "Against measurements of liquid metals on crystals with a gap, this method's works of separation did worse than predicting no change. They are those of ideal, clean faces, and can be many times the measured ones, above all on diamond, SiC and nitrides. Where our DFT code holds a lanthanide's 4f shell in the core, it uses pslibrary's PAW files with an added f projector. That projector was set by agreement with VASP, so a repeat in VASP isn't wholly independent.", "warnings": ["The 4f electrons of Tb are held in the core, as for a trivalent atom, by pslibrary's PAW files with an added f projector that was set by agreement with VASP.", "Nothing tests how far the two crystals would react in time, or whether this interface could be grown. Other faces, endings or oxygen contents can give very different values."], "caution": "Some of these results are doubtful; see the notes after them.", "substrate": {"formula": "ZnF2", "space_group": "P4_2/mnm", "lattice_lengths_A": [4.683, 4.683, 3.132], "face": "(100)", "cells_in_the_ending": 1, "outer_planes_before_relaxing": "F, Zn at 0.9 Å, F at 1.8 Å, F at 2.3 Å", "on_the_relaxed_bare_face": "each element's outermost atom lies at a depth of 0.0 Å for F and 1.0 Å for Zn", "hse06_gap_eV": 6.15, "r2scan_rvv10_gap_without_spin_orbit_coupling_eV": 4.2, "spin_orbit_coupling_included": true, "bare_ionisation_energy_eV": 10.45, "bare_electron_affinity_eV": 4.3}, "film": {"formula": "TbAs", "space_group": "Fm-3m", "lattice_lengths_A": [5.824, 5.824, 5.824], "face": "(100)", "cells_in_the_ending": 1, "outer_planes_before_relaxing": "TbAs, TbAs at 2.9 Å", "on_the_relaxed_bare_face": "each element's outermost atom lies at a depth of 0.0 Å for As and 0.1 Å for Tb", "note": "The lattice lengths are the unstrained crystal's, and the bare levels the strained film's.", "bare_work_function_eV": 4.03}, "fit": "5 cells of TbAs(100) on 6 of ZnF₂(100), with [031] along [010], in 88.0 Å² and 184 atoms; the film is strained by +2.0% and +1.7% in the plane and −0.3% along its normal", "values": {"electron_barrier_eV": 0.98, "hole_barrier_eV": 5.18, "work_of_separation_J_per_m2": 1.12, "shortest_distance_across_A": 2.15, "interface_dipole_eV": -1.25}, "standard_errors": {}, "definitions": {"electron_barrier_eV": "The substrate's conduction edge less the Fermi level.", "hole_barrier_eV": "The Fermi level less the substrate's valence edge.", "work_of_separation_J_per_m2": "The energy to part the interface into two relaxed slabs, with the film still strained.", "shortest_distance_across_A": "The shortest distance between an atom of the substrate and one of the film.", "interface_dipole_eV": "How far joining raises the film's levels against the substrate's, from where a common vacuum level puts them."}, "search": ["the learned potential PET-MAD, with D3's dispersion, relaxed 32 placings, and has a work of separation of 1.11 J/m² for this one", "ZnF₂ ends, before relaxing and in one cell of its face, in F, Zn at 0.9 Å, F at 1.8 Å, F at 2.3 Å", "TbAs ends, before relaxing and in one cell of its face, in TbAs, TbAs at 2.9 Å", "the potential has no spin, and was given Y in place of Tb"], "other_endings": [], "bonding": "shortest distance across 2.15 Å (Tb–F, the film's atom first); contacts within 1.17 times their covalent radii and 0.7 Å of both atoms' shortest: Tb–F 8.0 per nm² at 2.15–2.29 Å, As–Zn 5.7 per nm² at 2.43–2.67 Å", "structure": {"cell_A": [[0.0, 9.366, 0.0], [-9.396, 0.0, 0.0], [0.0, 0.0, 43.2]], "symbols": "F Zn F F Zn F F Zn F F Zn F F Zn F F Zn F F Zn F F Zn F F Zn F F Zn F F Zn F F Zn F F Zn F F Zn F F Zn F F Zn F F Zn F F Zn F F Zn F F Zn F F Zn F F Zn F F Zn F F Zn F F Zn F F Zn F F Zn F F Zn F F Zn F F Zn F F Zn F F Zn F F Zn F F Zn F F Zn F F Zn F F Zn F F Zn F F Zn F F Zn F F Zn F F Zn F F Zn F F Zn F F Zn F F Zn F F Zn F F Zn F Tb As Tb As Tb As Tb As Tb As Tb As Tb As Tb As Tb As Tb As Tb As Tb As Tb As Tb As Tb As Tb As Tb As Tb As Tb As Tb As", "substrate_atoms": 144, "positions_from_the_learned_potential_A": [[-6.27, 1.72, 7.07], [-4.7, 2.31, 8.04], [-6.27, 3.37, 8.92], [-4.7, 0.97, 9.53], [-6.26, 0.01, 10.41], [-4.7, 3.75, 11.32], [-6.26, 1.41, 11.85], [-4.7, 2.34, 12.76], [-6.26, 3.26, 13.68], [-4.7, 0.92, 14.18], [-6.26, 0.0, 15.1], [-4.7, 3.76, 16.02], [-6.26, 1.42, 16.52], [-4.7, 2.34, 17.44], [-6.26, 3.26, 18.37], [-4.7, 0.92, 18.86], [-6.26, 0.0, 19.78], [-4.72, 3.74, 20.64], [-6.35, 1.32, 21.34], [-4.74, 2.34, 21.98], [-6.29, 3.4, 23.0], [-4.64, 1.32, 23.59], [-6.05, 0.17, 24.0], [-4.61, 4.41, 25.51], [-6.27, 6.41, 7.07], [-4.7, 6.99, 8.04], [-6.27, 8.05, 8.92], [-4.7, 5.66, 9.53], [-6.26, 4.69, 10.41], [-4.7, 8.43, 11.32], [-6.26, 6.09, 11.85], [-4.7, 7.02, 12.76], [-6.26, 7.95, 13.68], [-4.7, 5.61, 14.18], [-6.26, 4.68, 15.1], [-4.7, 8.44, 16.02], [-6.26, 6.1, 16.52], [-4.7, 7.02, 17.44], [-6.26, 7.95, 18.37], [-4.7, 5.61, 18.86], [-6.26, 4.68, 19.78], [-4.67, 8.45, 20.76], [-6.33, 6.01, 21.29], [-4.67, 6.95, 22.02], [-6.2, 7.92, 22.92], [-4.71, 5.66, 23.52], [-6.32, 4.82, 24.41], [-4.69, 8.82, 25.34], [-3.14, 1.72, 7.07], [-1.57, 2.31, 8.04], [-3.13, 3.37, 8.92], [-1.56, 0.97, 9.53], [-3.13, 0.01, 10.41], [-1.56, 3.75, 11.32], [-3.13, 1.41, 11.85], [-1.57, 2.34, 12.76], [-3.13, 3.26, 13.68], [-1.57, 0.92, 14.18], [-3.13, 0.0, 15.1], [-1.57, 3.76, 16.02], [-3.13, 1.42, 16.52], [-1.57, 2.34, 17.44], [-3.13, 3.26, 18.37], [-1.57, 0.92, 18.86], [-3.13, 0.0, 19.78], [-1.53, 3.76, 20.65], [-3.07, 1.34, 21.27], [-1.55, 2.37, 22.04], [-3.12, 3.42, 22.64], [-1.66, 0.24, 25.0], [-2.8, 7.93, 25.2], [-2.48, 2.68, 25.1], [-3.14, 6.41, 7.07], [-1.57, 6.99, 8.04], [-3.13, 8.05, 8.92], [-1.56, 5.66, 9.53], [-3.13, 4.69, 10.41], [-1.56, 8.43, 11.32], [-3.13, 6.09, 11.85], [-1.57, 7.02, 12.76], [-3.13, 7.95, 13.68], [-1.57, 5.61, 14.18], [-3.13, 4.68, 15.1], [-1.57, 8.44, 16.02], [-3.13, 6.1, 16.52], [-1.57, 7.02, 17.44], [-3.13, 7.95, 18.37], [-1.57, 5.61, 18.86], [-3.13, 4.68, 19.78], [-1.56, 8.45, 20.78], [-3.05, 6.07, 21.28], [-1.49, 7.05, 22.21], [-3.01, 7.76, 23.31], [-1.59, 5.49, 23.81], [-3.12, 4.38, 24.27], [-0.42, 7.18, 25.43], [-0.0, 1.72, 7.07], [-7.83, 2.31, 8.04], [-0.0, 3.37, 8.92], [-7.83, 0.97, 9.53], [-9.39, 0.01, 10.41], [-7.83, 3.75, 11.32], [-0.0, 1.41, 11.85], [-7.83, 2.34, 12.76], [0.0, 3.26, 13.68], [-7.83, 0.92, 14.18], [0.0, 0.0, 15.1], [-7.83, 3.76, 16.02], [0.0, 1.42, 16.52], [-7.83, 2.34, 17.44], [0.0, 3.26, 18.37], [-7.83, 0.92, 18.86], [0.0, 0.0, 19.78], [-7.88, 3.74, 20.78], [-0.01, 1.37, 21.37], [-7.89, 2.4, 22.26], [-0.17, 3.19, 23.29], [-7.84, 0.99, 23.76], [-9.01, 9.05, 24.96], [-7.63, 3.5, 25.28], [-0.0, 6.41, 7.07], [-7.83, 6.99, 8.04], [-0.0, 8.05, 8.92], [-7.83, 5.66, 9.53], [-9.39, 4.69, 10.41], [-7.83, 8.43, 11.32], [-0.0, 6.09, 11.85], [-7.83, 7.02, 12.76], [0.0, 7.95, 13.68], [-7.83, 5.61, 14.18], [0.0, 4.68, 15.1], [-7.83, 8.44, 16.02], [0.0, 6.1, 16.52], [-7.83, 7.02, 17.44], [0.0, 7.95, 18.37], [-7.83, 5.61, 18.86], [0.0, 4.68, 19.78], [-7.84, 8.42, 20.72], [-0.01, 6.05, 21.36], [-7.86, 7.03, 22.16], [-9.32, 8.08, 23.12], [-8.0, 5.65, 23.82], [-0.08, 4.56, 24.87], [-7.08, 8.39, 25.32], [-3.0, 7.81, 35.99], [-5.82, 8.74, 36.13], [-5.82, 8.74, 33.22], [-3.0, 7.81, 33.19], [-3.0, 7.86, 30.31], [-2.05, 1.28, 30.27], [-5.87, 8.69, 27.27], [-3.0, 7.68, 27.52], [-8.64, 0.32, 35.99], [-2.06, 1.25, 36.13], [-2.06, 1.25, 33.22], [-8.64, 0.31, 33.19], [-8.67, 0.33, 30.28], [-7.7, 3.12, 30.36], [-2.18, 1.44, 26.88], [-8.77, 0.42, 27.4], [-1.12, 4.06, 35.99], [-3.94, 5.0, 36.13], [-3.94, 5.0, 33.22], [-1.12, 4.06, 33.19], [-1.09, 4.04, 30.27], [-0.18, 6.88, 30.38], [-4.04, 4.94, 27.58], [-1.05, 4.18, 27.23], [-6.76, 5.94, 35.99], [-0.18, 6.87, 36.13], [-0.18, 6.87, 33.22], [-6.76, 5.93, 33.19], [-6.75, 5.94, 30.31], [-5.84, 8.72, 30.31], [-0.11, 6.9, 27.53], [-6.76, 5.91, 27.45], [-4.88, 2.19, 35.99], [-7.7, 3.13, 36.13], [-7.7, 3.12, 33.22], [-4.88, 2.19, 33.19], [-4.86, 2.13, 30.32], [-3.91, 4.99, 30.38], [-7.62, 3.11, 27.46], [-4.94, 2.09, 27.54]], "relaxed_positions_A": [[-6.27, 1.72, 7.07], [-4.7, 2.31, 8.04], [-6.27, 3.37, 8.92], [-4.7, 0.97, 9.53], [-6.26, 0.01, 10.41], [-4.7, 3.75, 11.32], [-6.26, 1.41, 11.85], [-4.7, 2.34, 12.76], [-6.26, 3.26, 13.68], [-4.7, 0.92, 14.18], [-6.26, 0.0, 15.1], [-4.7, 3.76, 16.02], [-6.26, 1.42, 16.52], [-4.7, 2.34, 17.44], [-6.26, 3.26, 18.37], [-4.7, 0.92, 18.86], [-6.26, 0.0, 19.78], [-4.7, 3.72, 20.61], [-6.3, 1.41, 21.31], [-4.7, 2.5, 22.11], [-6.21, 3.55, 23.0], [-4.67, 1.42, 23.65], [-6.01, 0.17, 23.97], [-4.32, 4.17, 25.15], [-6.27, 6.41, 7.07], [-4.7, 6.99, 8.04], [-6.27, 8.05, 8.92], [-4.7, 5.66, 9.53], [-6.26, 4.69, 10.41], [-4.7, 8.43, 11.32], [-6.26, 6.09, 11.85], [-4.7, 7.02, 12.76], [-6.26, 7.95, 13.68], [-4.7, 5.61, 14.18], [-6.26, 4.68, 15.1], [-4.7, 8.44, 16.02], [-6.26, 6.1, 16.52], [-4.7, 7.02, 17.44], [-6.26, 7.95, 18.37], [-4.7, 5.61, 18.86], [-6.26, 4.68, 19.78], [-4.67, 8.4, 20.6], [-6.25, 6.03, 21.23], [-4.68, 7.01, 22.04], [-6.26, 8.16, 22.63], [-4.86, 6.24, 23.88], [-6.23, 4.93, 24.65], [-4.59, 8.76, 25.22], [-3.14, 1.72, 7.07], [-1.57, 2.31, 8.04], [-3.13, 3.37, 8.92], [-1.56, 0.97, 9.53], [-3.13, 0.01, 10.41], [-1.56, 3.75, 11.32], [-3.13, 1.41, 11.85], [-1.57, 2.34, 12.76], [-3.13, 3.26, 13.68], [-1.57, 0.92, 14.18], [-3.13, 0.0, 15.1], [-1.57, 3.76, 16.02], [-3.13, 1.42, 16.52], [-1.57, 2.34, 17.44], [-3.13, 3.26, 18.37], [-1.57, 0.92, 18.86], [-3.13, 0.0, 19.78], [-1.55, 3.71, 20.6], [-3.1, 1.38, 21.27], [-1.56, 2.34, 22.05], [-3.01, 3.5, 22.82], [-1.67, -0.61, 24.97], [-3.17, 7.21, 24.86], [-2.07, 1.81, 24.59], [-3.14, 6.41, 7.07], [-1.57, 6.99, 8.04], [-3.13, 8.05, 8.92], [-1.56, 5.66, 9.53], [-3.13, 4.69, 10.41], [-1.56, 8.43, 11.32], [-3.13, 6.09, 11.85], [-1.57, 7.02, 12.76], [-3.13, 7.95, 13.68], [-1.57, 5.61, 14.18], [-3.13, 4.68, 15.1], [-1.57, 8.44, 16.02], [-3.13, 6.1, 16.52], [-1.57, 7.02, 17.44], [-3.13, 7.95, 18.37], [-1.57, 5.61, 18.86], [-3.13, 4.68, 19.78], [-1.55, 8.43, 20.71], [-3.11, 6.05, 21.23], [-1.55, 7.03, 22.18], [-3.13, 7.95, 22.98], [-1.89, 5.76, 23.83], [-2.44, 3.78, 24.68], [0.04, 6.67, 25.22], [-0.0, 1.72, 7.07], [-7.83, 2.31, 8.04], [-0.0, 3.37, 8.92], [-7.83, 0.97, 9.53], [-9.39, 0.01, 10.41], [-7.83, 3.75, 11.32], [-0.0, 1.41, 11.85], [-7.83, 2.34, 12.76], [0.0, 3.26, 13.68], [-7.83, 0.92, 14.18], [0.0, 0.0, 15.1], [-7.83, 3.76, 16.02], [0.0, 1.42, 16.52], [-7.83, 2.34, 17.44], [0.0, 3.26, 18.37], [-7.83, 0.92, 18.86], [0.0, 0.0, 19.78], [-7.85, 3.75, 20.74], [0.01, 1.38, 21.35], [-7.81, 2.47, 22.31], [-0.15, 3.38, 23.09], [-7.82, 0.99, 23.7], [-9.0, 8.82, 24.83], [-7.76, 3.39, 25.06], [-0.0, 6.41, 7.07], [-7.83, 6.99, 8.04], [-0.0, 8.05, 8.92], [-7.83, 5.66, 9.53], [-9.39, 4.69, 10.41], [-7.83, 8.43, 11.32], [-0.0, 6.09, 11.85], [-7.83, 7.02, 12.76], [0.0, 7.95, 13.68], [-7.83, 5.61, 14.18], [0.0, 4.68, 15.1], [-7.83, 8.44, 16.02], [0.0, 6.1, 16.52], [-7.83, 7.02, 17.44], [0.0, 7.95, 18.37], [-7.83, 5.61, 18.86], [0.0, 4.68, 19.78], [-7.86, 8.37, 20.6], [-0.05, 6.04, 21.29], [-7.83, 7.0, 22.09], [-9.32, 8.04, 23.0], [-7.81, 5.6, 23.55], [0.09, 4.71, 24.67], [-7.02, 8.22, 25.1], [-3.12, 7.47, 35.77], [-5.93, 8.41, 35.91], [-5.93, 8.41, 33.0], [-3.12, 7.47, 32.97], [-3.13, 7.5, 30.11], [-2.17, 0.93, 30.02], [-5.9, 8.4, 27.07], [-3.11, 7.3, 27.29], [-8.76, -0.02, 35.77], [-2.18, 0.91, 35.91], [-2.18, 0.91, 33.0], [-8.76, -0.02, 32.97], [-8.78, 0.02, 30.08], [-7.84, 2.81, 30.08], [-2.28, 0.83, 26.57], [-8.83, 0.08, 27.2], [-1.24, 3.72, 35.77], [-4.05, 4.66, 35.91], [-4.05, 4.66, 33.0], [-1.24, 3.72, 32.97], [-1.24, 3.69, 30.11], [-0.28, 6.52, 30.15], [-4.11, 4.59, 27.34], [-1.2, 3.83, 26.83], [-6.88, 5.6, 35.77], [-0.3, 6.53, 35.91], [-0.3, 6.53, 33.0], [-6.88, 5.6, 32.97], [-6.86, 5.6, 30.07], [-5.95, 8.39, 30.08], [-0.3, 6.62, 27.34], [-6.82, 5.59, 27.13], [-5.0, 1.85, 35.77], [-7.81, 2.79, 35.91], [-7.81, 2.79, 33.0], [-5.0, 1.85, 32.97], [-4.96, 1.81, 30.06], [-4.03, 4.64, 30.15], [-7.72, 2.75, 27.17], [-5.03, 1.82, 27.21]], "largest_force_eV_per_A": 0.046}, "notes_on_the_results": {"warnings": ["The joined cell has rearranged, moving an atom of F in ZnF₂ by 2.4 Å, and another search could end elsewhere."]}, "run_times": ["structure search with the learned potential PET-MAD and D3 (184 atoms): 601 s on 16 vCPUs (AMD EPYC).", "r²SCAN+rVV10 potentials and edges of a bulk crystal in our DFT code (6 atoms): 5 s on 16 vCPUs (AMD EPYC).", "HSE06 band edges of a bulk crystal in our DFT code (6 atoms): 7 s on 16 vCPUs (AMD EPYC).", "r²SCAN+rVV10 relaxation of a slab in our DFT code, 3 runs (40 to 184 atoms): 20 to 714 s each on 16 vCPUs (AMD EPYC).", "r²SCAN+rVV10 single point of a slab in our DFT code (184 atoms): 380 s on 60 vCPUs (AMD EPYC).", "r²SCAN+rVV10 single point of a slab in our DFT code, 2 runs (40 to 144 atoms): 37 to 269 s each on 16 vCPUs (Intel Xeon)."]}